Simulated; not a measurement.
{"formula": "Cs2TiCu2Po4", "space_group": "C222", "property": "Bader charges", "method": {"name": "r²SCAN+rVV10, with Bader's analysis of the density", "program": "our DFT code", "known_error": "In our tests on over 100 crystals, our DFT code's and VASP's mean charges of an element differed by 0.01 e in the median, and by about 0.3 e at most, in perchlorates, where our DFT code's match a calculation with all the electrons."}, "notes": ["A Bader charge is not an oxidation state: in a salt it's usually smaller, and in an alloy it also counts how the atoms share the space.", "Our own script averages the atoms' charges, and gives any maximum of the density on a bond between two like atoms of a non-metal or metalloid to those atoms.", "The values leave out spin–orbit coupling.", "The remaining notes are on the crystal's structure and ground state.", "Nearly all the compounds of Po from which the hull is built are copies of like elements' compounds, so a missing competing phase is likelier than usual.", "With spin–orbit coupling a gap in r²SCAN+rVV10 is usually too narrow, so it needn't be nearer the real one than the gap without."], "caution": "The crystal's structure or ground state is in some doubt; see the notes after the results.", "values": {"mean_charges_e": {"Cs": 0.74, "Ti": 1.39, "Cu": 0.08, "Po": -0.76}, "mean_basin_volumes_Å3": {"Cs": 37.8, "Ti": 12.9, "Cu": 18.1, "Po": 45.4}}, "structure": {"cell": {"a": 6.294, "b": 15.478, "c": 6.293}, "sites": [["Cs", "4k", 0.25, 0.25, 0.7487], ["Ti", "2a", 0, 0, 0], ["Cu", "2b", 0, 0.5, 0], ["Cu", "2d", 0, 0, 0.5], ["Po", "8l", 0.2515, 0.0983, 0.251]], "relaxed_in": "r²SCAN+rVV10", "starting_structure": "a guess, made by putting other elements into another crystal's structure, with its cell estimated from like compounds, by learned potentials and a fit to DFT's volumes"}, "ground_state": {"method": "r²SCAN+rVV10", "program": "our DFT code", "energy_above_hull_meV_per_atom": 0, "magnetic_order": "none"}, "notes_on_the_results": {"notes": ["The remaining notes are on the crystal's structure and ground state.", "Spin–orbit coupling narrows the gap in r²SCAN+rVV10 little, if at all. In our tests on such compounds of Pb, Bi or Po, that gap was typically 20 to 30% narrower than HSE06's, which may itself be too wide."]}, "run_times": {"this_property": ["Our DFT code, r²SCAN+rVV10 single point with Bader charges (9 atoms, 120 k-points): 40 s on 4 vCPUs (AMD EPYC)."]}}